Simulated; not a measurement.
{"title": "Ordered monolayers of R–OH (R = octyl) on bare NiAl(110)", "method": "Plane-wave PAW DFT in VASP 6.6.1, at 0 K with no vibrations. rev-vdW-DF2 relaxed the structures, and r²SCAN+rVV10, optB88-vdW and BEEF-vdW are single points on those. The three vdW-DFs use VASP's recommended PAW datasets at 500 eV, and r²SCAN+rVV10 harder ones at 600 eV. The single points have real-space projectors, a dipole correction and on a metal a finer mesh of k-points than the relaxations. Smearing is Gaussian, of 0.15 eV on a metal and otherwise 0.03, and energies are extrapolated to none. At each density, rigid molecules with extended chains were packed from random starts, the learned potential PET-MAD-S with D3 relaxed and varied the best of those, and DFT relaxed the lowest few. The free molecule is the lowest of up to four conformers, with its chain extended.", "known_errors": "This kind of calculation missed our marks against measured monolayers, each of which was compared at its measured density, or else at the one with the lowest energy per molecule. For 33 layers the change of work function was off by 0.5 to 0.6 eV (69 to 87%, by the functional), mostly too negative, which is about as poor as guessing one value. Only 8 of those were measured from a clean face, and there rev-vdW-DF2 was off by 0.4 eV (56%). The tilts of 22 were off by 23° (109%), mostly too large. The thicknesses of 13 were off by 18%, and the densities of 18 by 19%, both mostly too small. The energies are unchecked. A second, harder search of 55 random layers found a packing over 0.1 eV lower for 3 of them, by up to 0.3 eV (16%). It moved their changes of work function, which depend strongly on the packing, by about 0.14 eV (12%) on average, and by up to 1.6 eV. Finer k-points moved 16 layers' energies by at most 0.02 eV (0.3% on average). The layer is a perfect crystal with at most three molecules in its cell, on a flat face. So small a cell can space the heads unevenly, which overstates a layer's crowding. A real layer has disordered chains, domains and pinholes, and may rebuild the face, as thiolates do on Cu, Ag and Au by binding adatoms. The search started from the stated form of the head, with acidic protons free to move, so another form may be lower. No barrier to forming the layer, or to its falling apart, was calculated. The energies leave out the entropy that a gas loses on binding, and any solvent, so they don't by themselves say which density forms. ", "face": {"name": "bare NiAl(110)", "made": "The slab was cut from the bulk crystal, with 4 atomic layers. The lowest 2 are held at the bulk's places. It keeps the lattice constants of r²SCAN+rVV10, and was relaxed again in each layer's own cell."}, "molecule": {"formula": "C₈H₁₈O", "smiles": "OCCCCCCCC", "R": "octyl"}, "equation": "R–OH → RO* + ½ H₂", "notation": "* marks what is on the face, and a negative energy is downhill from the clean face and the gas. A tilt is from the face's normal, and the thickness runs from the clean face's highest atom to each molecule's highest, both other than H, and is averaged over the cell's molecules. The change of work function is that of the vacuum level over the face, against that under the slab.", "layers": [{"molecules_per_nm²": 4.33, "area_per_molecule_Å²": 23.1, "molecules_in_the_cell": 1, "k_points": "7×10", "energy_of_the_equation_per_molecule_eV": {"rev-vdW-DF2": -1.56, "r²SCAN+rVV10": -1.53, "optB88-vdW": -1.91, "BEEF-vdW": -1.24}, "energy_per_area_in_rev-vdW-DF2_eV_per_nm²": -6.8, "change_of_work_function_eV": {"rev-vdW-DF2": -1.92, "r²SCAN+rVV10": -2.02, "optB88-vdW": -1.9, "BEEF-vdW": -1.86}, "work_function_of_the_clean_slab_eV": {"rev-vdW-DF2": 4.91, "r²SCAN+rVV10": 4.86, "optB88-vdW": 4.89, "BEEF-vdW": 4.9}, "tilt_of_each_tail_degrees": [41], "thickness_Å": 9.2, "gauche_bonds_within_the_cell's_tails": 0, "each_molecule's_bonds_to_the_face_Å": ["O–Al 1.96, O–Al 1.98"], "packings_relaxed_with_the_potential": 64, "DFT's_other_packings_above_it_eV_per_molecule": [0.05, 0.15]}, {"molecules_per_nm²": 3.46, "area_per_molecule_Å²": 28.9, "molecules_in_the_cell": 2, "k_points": "5×6", "energy_of_the_equation_per_molecule_eV": {"rev-vdW-DF2": -1.49, "r²SCAN+rVV10": -1.44, "optB88-vdW": -1.81, "BEEF-vdW": -1.24}, "energy_per_area_in_rev-vdW-DF2_eV_per_nm²": -5.2, "change_of_work_function_eV": {"rev-vdW-DF2": -1.77, "r²SCAN+rVV10": -1.88, "optB88-vdW": -1.77, "BEEF-vdW": -1.71}, "work_function_of_the_clean_slab_eV": {"rev-vdW-DF2": 4.89, "r²SCAN+rVV10": 4.86, "optB88-vdW": 4.88, "BEEF-vdW": 4.89}, "tilt_of_each_tail_degrees": [50, 51], "thickness_Å": 8.1, "gauche_bonds_within_the_cell's_tails": 0, "each_molecule's_bonds_to_the_face_Å": ["O–Al 1.95, O–Al 1.95", "O–Al 1.96, O–Al 1.99, O–Ni 2.23"], "packings_relaxed_with_the_potential": 80, "DFT's_other_packings_above_it_eV_per_molecule": [0.05, 0.12]}], "between_the_densities": {"molecules_per_nm²_with_the_lowest_energy_per_molecule": {"rev-vdW-DF2": 4.33, "r²SCAN+rVV10": 4.33, "optB88-vdW": 4.33, "BEEF-vdW": 4.33}, "one_density_is_within_0.05_eV_of_the_lowest_in_every_method": true, "energy_of_each_added_molecule_eV": {"from 3.46 to 4.33 per nm²": {"rev-vdW-DF2": -1.9, "r²SCAN+rVV10": -1.9, "optB88-vdW": -2.3, "BEEF-vdW": -1.2}}, "note": "An added molecule's energy is a small difference between two layers, which magnifies their errors several times."}, "structure_of_one_layer": {"molecules_per_nm²": 4.33, "cell_Å": [[5.715, 0.0, 0.0], [0.0, 4.041, 0.0], [0.0, 0.0, 36.0]], "atoms_Å": ["Ni 2.86 2.02 1.00 held", "Al 4.29 0.00 1.00 held", "Ni 2.86 0.00 3.02 held", "Al 4.29 2.02 3.02 held", "Ni 2.86 2.01 5.02", "Al 4.28 -0.01 5.03", "Ni 2.86 -0.02 6.96", "Al 4.25 2.00 7.30", "Ni 0.00 2.02 1.00 held", "Al 1.43 0.00 1.00 held", "Ni 0.00 0.00 3.02 held", "Al 1.43 2.02 3.02 held", "Ni -0.00 2.00 5.13", "Al 1.44 -0.01 5.02", "Ni 0.00 -0.01 6.86", "Al 1.45 2.00 7.30", "O -0.02 2.33 8.59", "C -0.10 2.78 9.96", "C 1.27 3.15 10.50", "C 1.24 3.63 11.95", "C 2.64 3.99 12.46", "C 2.65 4.48 13.91", "C 4.05 4.84 14.42", "C 4.06 5.33 15.87", "C 5.46 5.71 16.36", "H -0.80 3.64 10.00", "H -0.55 1.96 10.56", "H 1.71 3.93 9.84", "H 1.94 2.27 10.41", "H 0.80 2.85 12.60", "H 0.58 4.51 12.04", "H 3.30 3.10 12.37", "H 3.08 4.76 11.81", "H 1.99 5.36 14.00", "H 2.21 3.71 14.57", "H 4.71 3.96 14.32", "H 4.49 5.62 13.77", "H 3.38 6.20 15.97", "H 3.64 4.54 16.53", "H 6.14 4.84 16.35", "H 5.91 6.48 15.72", "H 5.44 6.10 17.39"]}, "run_times": ["rev-vdW-DF2 relaxation of a molecule in VASP, with the learned potential PET-MAD-S choosing the steps, 2 runs (27 atoms): 233 to 370 s each on 32 vCPUs (AMD EPYC).", "single points of a molecule in VASP, in rev-vdW-DF2, optB88-vdW, BEEF-vdW (27 atoms): 374 s on 32 vCPUs (AMD EPYC).", "single points of a molecule in VASP, in r²SCAN+rVV10 (27 atoms): 314 s on 32 vCPUs (Intel Xeon).", "rev-vdW-DF2 relaxation of a molecule in VASP, with the learned potential PET-MAD-S choosing the steps (2 atoms): 160 s on 8 vCPUs (AMD EPYC).", "single points of a molecule in VASP, in rev-vdW-DF2, optB88-vdW, BEEF-vdW (2 atoms): 206 s on 8 vCPUs (AMD EPYC).", "single points of a molecule in VASP, in r²SCAN+rVV10 (2 atoms): 183 s on 8 vCPUs (AMD EPYC).", "search over packings with the learned potential PET-MAD-S and D3 (42 atoms): 201 s on 16 vCPUs (AMD EPYC).", "rev-vdW-DF2 relaxation in VASP, with the learned potential PET-MAD-S choosing the steps, 8 runs (16 to 42 atoms): 429 to 3,130 s each on 16 vCPUs (AMD EPYC, Intel Xeon).", "single points in VASP, in rev-vdW-DF2, optB88-vdW, BEEF-vdW, 5 runs (16 to 42 atoms): 1,170 to 3,293 s each on 16 vCPUs (AMD EPYC).", "single points in VASP, in r²SCAN+rVV10, 4 runs (16 to 92 atoms): 2,007 to 10,122 s each on 32 vCPUs (AMD EPYC).", "single points in VASP, in rev-vdW-DF2, with spin (42 atoms): 1,416 s on 16 vCPUs (AMD EPYC).", "search over packings with the learned potential PET-MAD-S and D3 (92 atoms): 341 s on 32 vCPUs (Intel Xeon).", "rev-vdW-DF2 relaxation in VASP, with the learned potential PET-MAD-S choosing the steps, 3 runs (92 atoms): 2,821 to 4,766 s each on 32 vCPUs (AMD EPYC, Intel Xeon).", "single points in VASP, in rev-vdW-DF2, optB88-vdW, BEEF-vdW (92 atoms): 1,863 s on 32 vCPUs (AMD EPYC).", "single points in VASP, in rev-vdW-DF2, with spin (92 atoms): 888 s on 32 vCPUs (AMD EPYC)."]}